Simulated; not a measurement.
{"series": "Adsorption of the hydrides of C, N, O and F on AlN(10-10), with one OH on each top Al and one H on each top N", "what_changes": "the element", "about": "These values are gathered from the members' own records, and the series may have further members that aren't given here. A pair of members is compared in the methods that have both. The methods disagree on it if two put it in opposite orders, each by more than any stated margin, and it's otherwise too close to tell if one is within that margin. Signs are counted likewise. A percentage is null where the mean size is within the margin. Agreement between methods doesn't show that they're right.", "quantities": [{"quantity": "adsorption energy, in eV", "methods_and_checks": ["Plane-wave PAW DFT, with one adsorbate in a periodic slab's cell. A learned potential proposed the poses, r²SCAN+rVV10 relaxed the best, and the other functionals took its lowest structure, which they relaxed again on metals and left as it was elsewhere, so another form may be lower in them. Each value is for the lowest structure found in which the adsorbate stays whole, counted from the clean slab and the free adsorbate, and is negative for binding. A member that reacted in every start, or in effect in its lowest structure, is missing. Reactions weren't searched for and no barrier was calculated, so a member with no remark on a lower product may be only metastable too. Members can also differ in their cell, as each one's coverage shows, and unlike surfaces in their slab's thickness and in how fully they're ended."], "members": [{"member": "NH3", "note": "1.1 per nm²; hydrogen-bonded; counted from a metastable form of the clean slab; its class is unchecked against measurements", "r²SCAN+rVV10": -0.49, "rev-vdW-DF2": -0.46, "RPBE-D3": -0.44, "HSE06-D3": -0.49, "ωB97M-V": -0.45}, {"member": "H2O", "note": "1.1 per nm²; hydrogen-bonded; counted from a metastable form of the clean slab; its class is unchecked against measurements", "r²SCAN+rVV10": -0.6, "rev-vdW-DF2": -0.54, "RPBE-D3": -0.47, "HSE06-D3": -0.56, "ωB97M-V": -0.55}, {"member": "HF", "note": "1.1 per nm²; hydrogen-bonded; counted from a metastable form of the clean slab; its class is unchecked against measurements", "r²SCAN+rVV10": -0.8, "rev-vdW-DF2": -0.71, "RPBE-D3": -0.6, "HSE06-D3": -0.72, "ωB97M-V": -0.67}], "agreement": {"margin": 0.05, "all methods": {"on_each_member's_sign": {"agree": 3, "disagree": 0}, "on_each_pair's_order": {"agree": 2, "disagree": 0, "too_close_to_tell": 1}}, "rev-vdW-DF2 against r²SCAN+rVV10": {"on_each_member's_sign": {"agree": 3, "disagree": 0}, "on_each_pair's_order": {"agree": 3, "disagree": 0}, "mean_difference": 0.06, "mean_absolute_difference_as_percent_of_the_mean_size": 9.5, "mean_absolute_difference_in_changes_between_members_as_percent_of_their_mean_size": 19.4}, "RPBE-D3 against r²SCAN+rVV10": {"on_each_member's_sign": {"agree": 3, "disagree": 0}, "on_each_pair's_order": {"agree": 2, "disagree": 0, "too_close_to_tell": 1}, "mean_difference": 0.127, "mean_absolute_difference_as_percent_of_the_mean_size": 20.1, "mean_absolute_difference_in_changes_between_members_as_percent_of_their_mean_size": 48.4}, "HSE06-D3 against r²SCAN+rVV10": {"on_each_member's_sign": {"agree": 3, "disagree": 0}, "on_each_pair's_order": {"agree": 3, "disagree": 0}, "mean_difference": 0.04, "mean_absolute_difference_as_percent_of_the_mean_size": 6.3, "mean_absolute_difference_in_changes_between_members_as_percent_of_their_mean_size": 25.8}, "ωB97M-V against r²SCAN+rVV10": {"on_each_member's_sign": {"agree": 3, "disagree": 0}, "on_each_pair's_order": {"agree": 3, "disagree": 0}, "mean_difference": 0.0733, "mean_absolute_difference_as_percent_of_the_mean_size": 11.6, "mean_absolute_difference_in_changes_between_members_as_percent_of_their_mean_size": 29.0}}}]}